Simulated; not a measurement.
{"formula": "Nb5MnRu10B4", "space_group": "P4/m", "property": "magnetocrystalline anisotropy and orbital moments", "method": {"name": "r²SCAN with spin–orbit coupling, in the projected form, by second variation, summed by tetrahedra", "program": "dft", "known_error": "On 20 ferromagnetic metals in our tests, given their measured structures and orders, it had the measured easy direction for 16 and the anisotropy constant within a factor of two for 10, but another order can reverse its sign. r²SCAN has no unique form for spins that can tilt. On 60 random magnets with small cells, in the DFT code but with smearing, older PAW data and coarser k-meshes, the spin–orbit part in its multicollinear form, which we trust less, differed from the projected form's by a median of 21%, and had the other sign for 6. In the projected form, second variation came within 10% of self-consistent runs for 56 of the 58 of those that had both."}, "notes": ["The anisotropy is for 0 K, and includes the dipolar energy. We haven't tested the orbital moments against measurements.", "An element's sites are numbered as they come in the structure.", "The remaining notes are on the crystal's structure and ground state.", "A non-collinear magnetic order, of which none was calculated, may be lower.", "r²SCAN can give a metal moments that are too large, or that the real one lacks, and can choose the wrong order."], "caution": "Some of these results are doubtful; see the notes after them.", "values": {"anisotropy_constant_MJ_per_m3": -0.018, "anisotropy_energy_meV_per_magnetic_atom": -0.029, "easy_plane_at_right_angles_to": "c", "direction_is_clear_of_the_k_point_error": false, "spin_magnetisation_T": 0.13, "orbital_moments_μB": {"spins along c": {"Mn": 0.021, "Ru1": 0.002, "Ru2": 0.002}, "spins along a": {"Mn": 0.021, "Ru1": 0.002, "Ru2": 0.002}}}, "structure": {"cell": {"a": 9.321, "c": 3}, "sites": [["Nb", "1a", 0, 0, 0], ["Nb", "4j", 0.1791, 0.3258, 0], ["Mn", "1c", 0.5, 0.5, 0], ["Ru", "2f", 0, 0.5, 0.5], ["Ru", "4k", 0.0722, 0.781, 0.5], ["Ru", "4k", 0.2848, 0.5701, 0.5], ["B", "4j", 0.128, 0.618, 0]], "relaxed_in": "r²SCAN", "starting_structure": "a guess, made by putting other elements into another crystal's structure, and relaxing or resizing it with learned potentials"}, "ground_state": {"method": "r²SCAN", "program": "dft", "energy_above_hull_meV_per_atom": 0, "magnetic_order": "ferromagnetic"}, "notes_on_the_results": {"notes": ["Spin–orbit coupling is added to the collinear state by second variation. In r²SCAN the spin moments within atomic spheres are Nb2 −0.04, Mn 3.46, Ru1 −0.04 μB.", "The spins come out lying in the plane at right angles to c. Along c they cost 0.0295 meV per magnetic atom more, so K = −0.0181 MJ/m³, to within about 0.0172 from the k-points and how they are summed. K is too near its error, so which direction is easier isn't settled.", "In meV per magnetic atom, the energy along a less that along c is made of −0.105 from spin–orbit coupling in second variation with smearing, −0.001 from removing the smearing and +0.077 from the dipolar fields between the atoms (without a sample's shape). Half the change in each element's spin–orbit energy is Nb −0.013, Mn −0.096, Ru +0.026, B +0.000. That splits what two elements cause together equally between them, and would add up to the first part if second order were exact.", "Orbital moments are means over a site's atoms, projected on orthogonalised (Löwdin) atomic orbitals, in second variation, and positive where parallel to the atom's spin.", "The anisotropy field 2|K|/M would be 0.339 T, but no field, magnetic hardness or energy product is given as a value, since K's sign isn't settled.", "The dipolar part is summed over the spin density of the run without spin–orbit coupling. It leaves out each atom's field on itself, taking an atom to be all the points that lie nearest to it. With touching spheres as the atoms, it would be +0.075 meV per magnetic atom, in place of +0.077.", "In its projected form, r²SCAN sees the spin density only along the direction that is being tested, so a tilt of the spins away from that direction has no exchange field.", "The finest k-mesh has 1,296 points. The directions' energies are summed on it by tetrahedra, which have no smearing but converge more slowly with the k-mesh. The density, the spin and orbital moments and the elements' shares have a Gaussian smearing of 0.1 eV. The PAW data and the cutoff, of 528 eV, are the defaults of the DFT code."]}, "run_times": {"this_property": ["r²SCAN single point (20 atoms, 162 k-points, spin-polarised): 49 s on 8 vCPUs (Intel Xeon).", "NumPy and SciPy, dipolar sum over the spin density: 16 s on 8 vCPUs (Intel Xeon).", "r²SCAN single point with force-theorem magnetic anisotropy, continued from the converged state (20 atoms, 162 k-points, 1,296-point k-mesh for the non-self-consistent bands, spin-polarised): 11 min on 8 vCPUs (Intel Xeon).", "Together these used 99 vCPU-minutes."]}}